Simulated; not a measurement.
{"formula": "TiPtZn", "space_group": "Cmcm", "property": "Bader charges", "method": {"name": "r²SCAN, with Bader's analysis of the density", "program": "our DFT code", "known_error": "In our tests on over 100 crystals, our DFT code's and VASP's mean charges of an element differed by 0.01 e in the median, and by about 0.3 e at most, in perchlorates, where our DFT code's match a calculation with all the electrons."}, "notes": ["A Bader charge is not an oxidation state: in a salt it's usually smaller, and in an alloy it also counts how the atoms share the space.", "Our own script averages the atoms' charges, and gives any maximum of the density on a bond between two like atoms of a non-metal or metalloid to those atoms.", "Electrons between the atoms, as in an electride, count as an atom's unless the density has a maximum there.", "The values leave out spin–orbit coupling."], "caution": "The crystal's structure or ground state is in some doubt; see the notes after the results.", "values": {"mean_charges_e": {"Ti": 1.56, "Pt": -1.7, "Zn": 0.14}, "mean_basin_volumes_Å3": {"Ti": 9.8, "Pt": 23.2, "Zn": 13.1}}, "structure": {"cell": {"a": 4.282, "b": 8.357, "c": 5.146}, "sites": [["Ti", "4c", 0, 0.298, 0.25], ["Pt", "4c", 0, 0.6169, 0.25], ["Zn", "4a", 0, 0, 0]], "relaxed_in": "r²SCAN", "starting_structure": "a guess, made by putting other elements into another crystal's structure, and relaxing or resizing it with learned potentials"}, "ground_state": {"method": "r²SCAN", "program": "our DFT code", "energy_above_hull_meV_per_atom": 0, "magnetic_order": "none"}, "notes_on_the_results": {"notes": ["The remaining notes are on the crystal's structure and ground state.", "Learned potentials relaxed some other structures of this formula and put them higher, and DFT didn't calculate them, so one may still be lower."]}, "run_times": {"this_property": ["Our DFT code, r²SCAN single point with Bader charges (6 atoms, 960 k-points): 26 s on 4 vCPUs (AMD EPYC)."]}}